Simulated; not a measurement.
{"formula": "Ca3Lu4O9", "space_group": "R3", "property": "lattice thermal conductivity", "of": {"temperature_K": 300}, "method": {"name": "the phonons' Boltzmann equation with three-phonon, four-phonon and isotope scattering, and wave-like tunnelling between branches, on forces from r²SCAN", "program": "The DFT code, phono3py 4.13 and FourPhonon 1.3, with our own scripts for the force constants", "known_error": "In our test of r²SCAN near 300 K on 44 crystals that are bonded in three dimensions, it lay typically 13% above single crystals' measured values and 50% above polycrystals', and one in ten was off by a factor of 2."}, "notes": ["The crystal is taken as perfectly ordered, and any mixing of its elements on one kind of site, as in a solid solution, would usually lower the conductivity, and greatly if their masses differ widely.", "The conductivity is a mean over directions, for the perfect lattice as it is at 0 K, whether or not that survives to this temperature.", "The force constants were fitted to the forces in 92 randomly displaced supercells, with Born charges found by perturbation theory with r²SCAN.", "The strongest bonds set the cubic forces' share, which says little of a loosely held atom.", "The carriers' medians are weighted by the heat that each mode carries, and that of the free path needn't be the product of the other two. These medians follow whichever modes still carry the heat, so more scattering can raise them.", "Branches are counted from the lowest at each wavevector.", "The phonons' mesh has 441 wavevectors, and a listed mode's share of the heat is that of all its equivalent wavevectors together. The modes nearest Γ also stand for the longer waves that the mesh misses, so their shares, and those of the lowest frequencies, depend on the mesh.", "Tunnelling between branches is in the conductivity, and is left out of the shares of the heat and of the medians.", "The grains' walls are taken to scatter every phonon.", "An element's sites are numbered in the order in which the structure lists them.", "Wavevectors q are in the reciprocal axes of the conventional cell.", "The remaining notes are on the crystal's structure and ground state.", "The gap in r²SCAN is typically 20 to 30% too narrow, by our tests."], "structure": {"cell": {"a": 5.705, "c": 24.493}, "sites": [["Ca", "3a", 0, 0, 0], ["Ca", "3a", 0, 0, 0.1749], ["Ca", "3a", 0, 0, 0.5614], ["Lu", "3a", 0, 0, 0.3054], ["Lu", "3a", 0, 0, 0.4308], ["Lu", "3a", 0, 0, 0.7431], ["Lu", "3a", 0, 0, 0.8702], ["O", "9b", 0.0246, 0.7167, 0.3701], ["O", "9b", 0.0585, 0.3444, 0.4793], ["O", "9b", 0.0575, 0.7159, 0.919]], "relaxed_in": "r²SCAN", "starting_structure": "a guess, made by putting other elements into another crystal's structure, and relaxing or resizing it with learned potentials"}, "values": {"conductivity_W_per_m_K": 3.5, "conductivity_by_axis_W_per_m_K": {"a": 3.2, "b": 3.2, "c": 3.9}, "isotopically_pure_conductivity_W_per_m_K": 3.5, "conductivity_in_100_nm_grains_W_per_m_K": 2.3, "frequency_below_which_heat_is_carried_in_100_nm_grains_cm-1": {"50%": 55, "90%": 140}, "percent_of_heat_by_the_lowest_three_branches_in_100_nm_grains": 77, "lattice_thermal_diffusivity_mm2_per_s": 1.4, "isochoric_heat_capacity_MJ_per_m3_K": 2.39, "heat_carriers": {"median_free_path_nm": 55, "median_speed_km_per_s": 2.8, "median_lifetime_ps": 14, "percent_of_heat_capacity_that_carries_half_the_heat": 0.39}, "frequency_below_which_heat_is_carried_cm-1": {"50%": 52, "90%": 101}, "percent_of_heat_by_frequency_cm-1": {"0 to 40": 37, "40 to 60": 38, "60 to 80": 11, "80 to 100": 4, "100 to 120": 3, "120 to 140": 1, "140 to 160": 1, "160 to 180": 0, "over 180": 5}, "percent_of_heat_by_branch": {"1": 20, "2": 34, "3": 31, "4": 2, "5": 2, "6": 2, "7 to 48": 8}, "modes_that_carry_the_most_heat": [{"branch": 3, "at": "q = (0, 0, 1/3)", "equivalent_wavevectors": 2, "frequency_cm-1": 28, "speed_km_per_s": 6.2, "lifetime_ps": 120, "percent_of_heat": 10.3}, {"branch": 3, "at": "q = (1/7, 0, 0)", "equivalent_wavevectors": 6, "frequency_cm-1": 53, "speed_km_per_s": 5.0, "lifetime_ps": 14, "percent_of_heat": 6.1}, {"branch": 2, "at": "q = (1/7, 0, 0)", "equivalent_wavevectors": 6, "frequency_cm-1": 28, "speed_km_per_s": 2.8, "lifetime_ps": 42, "percent_of_heat": 5.9}, {"branch": 2, "at": "q = (0, 1/7, 1/3)", "equivalent_wavevectors": 6, "frequency_cm-1": 32, "speed_km_per_s": 3.6, "lifetime_ps": 21, "percent_of_heat": 4.2}, {"branch": 3, "at": "q = (0, 1/7, 1/3)", "equivalent_wavevectors": 6, "frequency_cm-1": 55, "speed_km_per_s": 4.9, "lifetime_ps": 11, "percent_of_heat": 4.0}, {"branch": 3, "at": "q = (1/7, 0, 1/3)", "equivalent_wavevectors": 6, "frequency_cm-1": 56, "speed_km_per_s": 4.9, "lifetime_ps": 11, "percent_of_heat": 4.0}, {"branch": 1, "at": "q = (0, 1/7, 1/3)", "equivalent_wavevectors": 6, "frequency_cm-1": 30, "speed_km_per_s": 2.8, "lifetime_ps": 33, "percent_of_heat": 3.7}, {"branch": 2, "at": "q = (1/7, 0, 1/3)", "equivalent_wavevectors": 6, "frequency_cm-1": 32, "speed_km_per_s": 3.5, "lifetime_ps": 20, "percent_of_heat": 3.7}], "heat_capacity_weighted_anharmonic_linewidth_percent_of_frequency": 3.2, "cubic_forces_at_classical_thermal_displacements_percent_of_harmonic": 16, "four_phonon_percent_of_heat_carrying_phonons_scattering": 11, "tunnelling_percent_of_conductivity": 13}, "ground_state": {"method": "r²SCAN", "program": "dft", "energy_above_hull_meV_per_atom": 96, "magnetic_order": "none"}, "notes_on_the_results": {"notes": ["The conductivity would be 11% higher without four-phonon scattering, and unchanged in the relaxation-time approximation.", "Our own correction for the longest sound waves, which phono3py's mesh samples poorly, gives 12% of the conductivity.", "Tunnelling isn't calculated again for the mean values without four-phonon scattering, with one isotope of each element and in grains, but is held at 0.46 W/(m K).", "By the fitted force constants, the lowest optical mode at Γ is 83 cm⁻¹, moving the atoms mostly perpendicular to c, with 73% of its kinetic energy on Lu (26% on Lu4 and 25% on Lu3), 16% on O (12% on O3) and 11% on Ca; and the lowest mode of the waves that double the cell, at q = (0, 0, 3/2), is 37 cm⁻¹, moving the atoms mostly perpendicular to c, with 67% of its kinetic energy on Lu (31% on Lu4 and 22% on Lu2), 20% on O (10% on O3) and 13% on Ca. Under 40 cm⁻¹ the fit can be off by tens of cm⁻¹, and can hide a weak instability.", "A separate calculation of its harmonic spectrum, by frozen waves, found no imaginary mode at its own wavevectors."]}, "run_times": {"this_property": ["Drawing of randomly displaced supercells: 2 s on 4 vCPUs (AMD EPYC).", "r²SCAN single point, 80 runs: from 11 s (80 atoms, 4 k-points) to 32 s (80 atoms, 6 k-points) on 16 vCPUs (AMD EPYC), summing to 26 min.", "r²SCAN single point, 16 runs: from 28 s (48 atoms, 6 k-points) to 44 s (48 atoms, 2×2×2 k-mesh) on 4 vCPUs (AMD EPYC), summing to 9.5 min.", "r²SCAN DFPT permittivity and Born charges with their ground state (16 atoms, 49 k-points, further k-points of its own for the field's response): 19 s on 16 vCPUs (AMD EPYC).", "phono3py and FourPhonon, phonon Boltzmann transport with three-phonon scattering and randomly sampled four-phonon processes, after a fit of force constants to given forces (16 atoms, 441 three-phonon q-points): 4.7 min on 16 vCPUs (Intel Xeon).", "Together these used 8.9 vCPU-hours."]}}